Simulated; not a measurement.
{"property": "local vibrational modes of a defect", "host": "Hf₀.₅Zr₀.₅O₂ in hafnia's polar orthorhombic form, with Hf and Zr in alternate (001) planes", "formula": "HfZrO4", "defect": "N on a site of O paired with Si on a site of Hf", "symbol": "N_O–Si_Hf", "charge": "+3", "space_group_of_the_host": "Pc", "series": ["Local modes of N on a site of O paired with another defect, in Hf₀.₅Zr₀.₅O₂ in hafnia's polar orthorhombic form, with Hf and Zr in alternate (001) planes", "Local modes of N_O–Si_Hf in Hf₀.₅Zr₀.₅O₂ in hafnia's polar orthorhombic form, with Hf and Zr in alternate (001) planes, by charge", "Local modes of N_O–Si_Hf(+3) across hosts"], "method": "Every value is calculated by DFT, and not measured, in the plane-wave PAW program VASP 6.6.1, and is in the meta-GGA r²SCAN unless it's under another method's name. The cell has 96 sites, on the lattice of r²SCAN in our DFT code, with one mean-value k-point, a cutoff of 500 eV and the PAW files Hf_sv_GW, N_GW_new, O_GW_new, Si and Zr_sv_GW. Its charge has a uniform background, and its forces no correction for that. Each run began with a rough one in PBEsol, from neutral atoms, whose mismatch in charge can set off a BRMIX warning there. The form and spin that it starts from were the lowest at this charge in HSE06, in a search of many sites, shapes and spins in our DFT code, on an earlier build, in which this charge is stable for some Fermi levels. That leaves out states whose carrier spreads into the host's bands. Such a search misses a lower form in about 4% of cases. r²SCAN relaxed that start, and moved each light atom (N#1 and Si#2) by ±0.02 Å along three axes. The other force constants began as the perfect supercell's in r²SCAN, with guessed springs for new bonds. Those that a local mode needs were then calculated, by further moves along it, until at least 95% of it lay along calculated moves. That analysis is by our own code. To compare methods, the screened hybrid HSE06 and the GGAs PBEsol and RPBE were each set to relax the defect in that cell, and to move it there along the highest of those modes, up to three (only the highest of a degenerate set), allowing for a small change in their shape. All keep that one lattice. Each method's own would change its values. There is no dispersion term, spin–orbit coupling, temperature or zero-point expansion of the lattice.", "lab_check": "For modes of heavier atoms, r²SCAN passed a check against 45 measured lines in semiconductors, with none in an oxide. It found no mode for one. Its harmonic values of the rest were 2.0% off on average and 9% at worst, and its changes between defects in one host were 8% off, with the right sign in 269 of the 270 that were over 3%. HSE06 was about 2% off, and PBEsol and RPBE 3 to 4% too low. Over both H and heavier atoms, 45 isotope shifts were 4.6% off. Most of the measured lines were read in abstracts, reviews and tables, and no mode in a gap of the host's bands was among them.", "known_error": "In 95 defects in oxides, nitrides and other crystals with wide gaps, a cell of about twice this size changed local modes by 0.5% on average and 2.6% at most, but for one that relaxed otherwise. A 2×2×2 k-mesh changed those of about 120 defects by 0.2% on average and 3% at most. Harder PAW files at 950 eV changed 115 defects' modes by 0.5% on average and 7% at most. Moving every atom changed three defects' by at most 0.2%. A mode near a band's edge can count as local in one cell and not in another, and one can be missed if it's weakly localised, above all in a gap, or if it lies mostly on a displaced neighbour. Under 1,000 cm⁻¹ HSE06's values, which come from its forces, are now and then rough. ", "definitions": "A local mode here lies outside the perfect crystal's phonon bands (over 1% above their top, or in a gap and 2.5% clear of them), and has at least 30% of its kinetic energy on the light atoms and their neighbours. The defect's other atoms may have modes of their own, which are given apart, and only where they were calculated and lie over 2% above the bands. The point group is that of the atoms within about 3 Å of the defect, to 0.05 Å. Modes that it makes degenerate are given as one, at their mean, since the cell's shape and its k-points can split them, and can lower the point group too. Wavenumbers are harmonic unless they're called anharmonic, and are for each element's commonest isotope. Whether a mode shows in infrared absorption or Raman scattering isn't calculated. A light atom's force constants and own wavenumbers are with every other atom held, along its three principal axes, and aren't lines of a spectrum. Its quartiles are those of the wavenumbers among which its kinetic energy along that axis is shared once all atoms move. Inside the host's bands these are rough, since they rest mostly on the perfect crystal's force constants, and are no sharp lines. A small v is a vacancy.", "structure_in_r²SCAN": {"shape": "One N lies between the sites, with 2 O at 1.46 to 1.47 Å and 1 Si at 1.81 Å. One Si lies 0.81 Å from a 7-fold site of Hf, with 4 O at 1.69 to 1.80 Å and 1 N at 1.81 Å. A 3-fold site of O is empty, 1.65 Å from the N and 2.71 Å from the Si. Those two atoms are 1.81 Å apart.", "point_group": "C1", "atoms_Å": {"N#1": "0.000 0.000 0.000", "Si#2": "-0.425 -1.754 -0.123", "O#3": "0.240 0.137 1.429", "O#4": "1.323 0.078 -0.627", "O#5": "-1.588 -2.037 1.073", "O#6": "0.660 -2.346 -1.316", "O#7": "-1.774 -1.889 -1.289", "O#8": "0.813 -2.339 1.053"}, "largest_force_left_eV/Å": 0.009}, "electrons_in_r²SCAN": {"net_spin_μB": 0, "least_gap_within_one_spin_at_the_k_point_eV": 3.66, "energies_of_other_net_spins_above_it_unrelaxed_eV": {"2 μB": 3.73}}, "top_of_the_host's_phonon_bands_in_r²SCAN": "784 cm⁻¹, from the force constants of a perfect cell of 144 sites. Those lack the long-range field of the longest longitudinal optical waves, which may lie higher, or in a gap. Without that field a gap among the optical bands can also close, and a mode in it then isn't listed.", "local_modes": [{"r²SCAN_wavenumber_cm⁻¹": 964, "degeneracy": 1, "lies": "23% above the host's phonon bands", "shares_of_its_kinetic_energy": {"N#1": 0.62, "O#4": 0.16, "O#3": 0.15, "Si#2": 0.06}, "moves_for_a_longest_of_1": {"N#1": "-0.72 -0.58 -0.38", "Si#2": "0.03 0.22 -0.01", "O#3": "0.22 0.10 0.39", "O#4": "0.45 0.18 -0.02", "O#5": "-0.03 -0.03 0.04"}, "changes_of_bonds_with_those_moves": {"N#1–O#3": 0.97, "N#1–O#4": 0.94, "N#1–Si#2": -0.97, "Si#2–O#5": 0.12}, "isotopes_in_r²SCAN": [{"change": "¹⁵N in place of ¹⁴N at N#1", "wavenumber_cm⁻¹": 944, "shift_cm⁻¹": -19.9}, {"change": "³⁰Si in place of ²⁸Si at Si#2", "wavenumber_cm⁻¹": 962, "shift_cm⁻¹": -1.8}], "by_method_cm⁻¹": {"r²SCAN": 964, "HSE06": 1027, "PBEsol": 950, "RPBE": 929}, "methods'_range_as_%_of_their_mean": 10.1}, {"r²SCAN_wavenumber_cm⁻¹": 843, "degeneracy": 1, "lies": "8% above the host's phonon bands", "shares_of_its_kinetic_energy": {"O#5": 0.4, "Si#2": 0.33, "O#6": 0.08}, "moves_for_a_longest_of_1": {"N#1": "0.15 -0.03 -0.08", "Si#2": "0.48 0.05 -0.49", "O#3": "-0.02 0.02 0.05", "O#4": "-0.14 -0.02 0.06", "O#5": "-0.63 -0.23 0.74", "O#6": "-0.26 0.10 0.35", "O#7": "-0.11 0.00 -0.11", "O#8": "0.03 -0.03 0.05"}, "changes_of_bonds_with_those_moves": {"N#1–O#3": 0.1, "N#1–O#4": -0.32, "N#1–Si#2": -0.13, "Si#2–O#5": 1.68, "Si#2–O#6": -1.07, "Si#2–O#7": 0.2}, "isotopes_in_r²SCAN": [{"change": "³⁰Si in place of ²⁸Si at Si#2", "wavenumber_cm⁻¹": 834, "shift_cm⁻¹": -9.1}, {"change": "¹⁸O in place of ¹⁶O at O#5", "wavenumber_cm⁻¹": 827, "shift_cm⁻¹": -16.4}], "by_method_cm⁻¹": {"r²SCAN": 843, "HSE06": 864, "PBEsol": 817, "RPBE": 816}, "methods'_range_as_%_of_their_mean": 5.7}], "light_atoms_in_r²SCAN": [{"atom": "N#1", "neighbours_Å": {"O#3": 1.455, "O#4": 1.466, "Si#2": 1.809}, "principal_axes": [{"axis": "-0.70 -0.63 -0.34", "force_constant_eV/Å²": 33.5, "own_wavenumber_cm⁻¹": 806, "quartiles_cm⁻¹": [490, 960, 960]}, {"axis": "-0.61 0.77 -0.19", "force_constant_eV/Å²": 18.5, "own_wavenumber_cm⁻¹": 599, "quartiles_cm⁻¹": [430, 670, 710]}, {"axis": "-0.38 -0.08 0.92", "force_constant_eV/Å²": 16.3, "own_wavenumber_cm⁻¹": 563, "quartiles_cm⁻¹": [330, 610, 710]}]}, {"atom": "Si#2", "neighbours_Å": {"O#5": 1.693, "O#6": 1.718, "O#7": 1.788, "O#8": 1.804, "N#1": 1.809}, "principal_axes": [{"axis": "-0.70 -0.13 0.70", "force_constant_eV/Å²": 40.9, "own_wavenumber_cm⁻¹": 631, "quartiles_cm⁻¹": [410, 600, 840]}, {"axis": "0.15 0.93 0.32", "force_constant_eV/Å²": 31.1, "own_wavenumber_cm⁻¹": 550, "quartiles_cm⁻¹": [300, 480, 710]}, {"axis": "-0.70 0.33 -0.63", "force_constant_eV/Å²": 22.4, "own_wavenumber_cm⁻¹": 467, "quartiles_cm⁻¹": [350, 450, 520]}]}], "bonds_by_method_Å": {"mean from N#1 to O#3 and O#4": {"r²SCAN": 1.461, "HSE06": 1.436, "PBEsol": 1.451, "RPBE": 1.47}, "mean from Si#2 to O#5 and O#6": {"r²SCAN": 1.705, "HSE06": 1.697, "PBEsol": 1.717, "RPBE": 1.722}}, "host_crystal": {"primitive_cell_Å": ["0.0000 5.0511 0.0000", "-0.0077 0.0000 5.0781", "5.2654 0.0000 -0.0080"], "supercell_matrices": {"96 sites": [[0, 0, 2], [1, 2, 0], [-2, 0, 1]]}}, "run_times": ["r²SCAN relaxation, force constants and local modes, in VASP, in the small cell (96 atoms): 8,047 s on 16 vCPUs (AMD EPYC).", "HSE06 relaxation and displacements, in VASP, in the small cell (96 atoms): 8,359 s on 32 vCPUs (AMD EPYC).", "PBEsol relaxation and displacements, in VASP, in the small cell (96 atoms): 1,530 s on 16 vCPUs (AMD EPYC).", "RPBE relaxation and displacements, in VASP, in the small cell (96 atoms): 1,467 s on 16 vCPUs (AMD EPYC).", "r²SCAN single point at another spin, in VASP, in the small cell (96 atoms): 395 s on 16 vCPUs (AMD EPYC)."]}